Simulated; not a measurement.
{"series": "Adsorption of compounds of Ru on hydroxylated monoclinic HfO₂(-111), with 2.3 terminal OH, 2.3 bridging OH and 2.3 H₂O per nm²", "what_changes": "the ligands", "about": "These values are gathered from the members' own records, and the series may have further members that aren't given here. A pair of members is compared in the methods that have both. The methods disagree on it if two put it in opposite orders, each by more than any stated margin, and it's otherwise too close to tell if one is within that margin. Signs are counted likewise. A percentage is null where the mean size is within the margin. Agreement between methods doesn't show that they're right.", "quantities": [{"quantity": "adsorption energy, in eV", "methods_and_checks": ["Plane-wave PAW DFT, with one adsorbate in a periodic slab's cell. A learned potential proposed the poses, r²SCAN+rVV10 relaxed the best, and the other functionals took its lowest structure, which they relaxed again on metals and left as it was elsewhere, so another form may be lower in them. Each value is for the lowest structure found in which the adsorbate stays whole, counted from the clean slab and the free adsorbate, and is negative for binding. A member that reacted in every start, or in effect in its lowest structure, is missing. Reactions weren't searched for and no barrier was calculated, so a member with no remark on a lower product may be only metastable too. Members can also differ in their cell, as each one's coverage shows, and unlike surfaces in their slab's thickness and in how fully they're ended."], "members": [{"member": "RuO4", "note": "0.8 per nm²; O bonded to the surface's Hf at 2.19 Å, hydrogen-bonded, with 1 O–H bond of the slab opened; its class is unchecked against measurements", "r²SCAN+rVV10": -1.01, "rev-vdW-DF2": -0.63, "RPBE-D3": -0.23, "HSE06-D3": -0.66, "ωB97M-V": -0.59}, {"member": "RuCp2", "note": "0.8 per nm²; no bond to the surface; its class is unchecked against measurements", "r²SCAN+rVV10": -0.81, "rev-vdW-DF2": -0.6, "RPBE-D3": -0.78, "HSE06-D3": -0.92, "ωB97M-V": -0.85}, {"member": "Ru(EtCp)2", "note": "0.8 per nm²; no bond to the surface; its class is unchecked against measurements", "r²SCAN+rVV10": -0.95, "rev-vdW-DF2": -0.72, "RPBE-D3": -0.85, "HSE06-D3": -1.02, "ωB97M-V": -1.0}], "agreement": {"margin": 0.05, "all methods": {"on_each_member's_sign": {"agree": 3, "disagree": 0}, "on_each_pair's_order": {"agree": 1, "disagree": 2}}, "rev-vdW-DF2 against r²SCAN+rVV10": {"on_each_member's_sign": {"agree": 3, "disagree": 0}, "on_each_pair's_order": {"agree": 1, "disagree": 1, "too_close_to_tell": 1}, "mean_difference": 0.273, "mean_absolute_difference_as_percent_of_the_mean_size": 29.6, "mean_absolute_difference_in_changes_between_members_as_percent_of_their_mean_size": 85.0}, "RPBE-D3 against r²SCAN+rVV10": {"on_each_member's_sign": {"agree": 3, "disagree": 0}, "on_each_pair's_order": {"agree": 1, "disagree": 2}, "mean_difference": 0.303, "mean_absolute_difference_as_percent_of_the_mean_size": 32.9, "mean_absolute_difference_in_changes_between_members_as_percent_of_their_mean_size": 375.0}, "HSE06-D3 against r²SCAN+rVV10": {"on_each_member's_sign": {"agree": 3, "disagree": 0}, "on_each_pair's_order": {"agree": 1, "disagree": 2}, "mean_difference": 0.0567, "mean_absolute_difference_as_percent_of_the_mean_size": 19.1, "mean_absolute_difference_in_changes_between_members_as_percent_of_their_mean_size": 230.0}, "ωB97M-V against r²SCAN+rVV10": {"on_each_member's_sign": {"agree": 3, "disagree": 0}, "on_each_pair's_order": {"agree": 1, "disagree": 2}, "mean_difference": 0.11, "mean_absolute_difference_as_percent_of_the_mean_size": 18.4, "mean_absolute_difference_in_changes_between_members_as_percent_of_their_mean_size": 235.0}}}]}